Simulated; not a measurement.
{"reaction": "Ru(dmbd)(CO)3 + Br → Ru(CH3C(CH2)C(CH2)CH2)(CO)3 + HBr", "what": "Abstraction in the gas: Br takes H from C.", "abbreviations": {"dmbd": "2,3-dimethylbutadiene, C6H10"}, "about": "One reaction of two uncharged molecules in the gas. The first is a precursor for atomic layer or chemical vapour deposition, a fragment of one or the product of its earlier exchanges, and the other a co-reactant, etchant, by-product or radical that it may meet. Such reactions run where doses overlap, and are only analogues of those on a surface. The reaction was listed by rule, so the same pair may react faster in another way, and its molecules may never have been made. Each is taken as a monomer, though some, such as BH3 and many of Al's, dimerise. Formulas show which atoms are joined, and no multiple bonds.", "method": {"program": "PySCF 2.15.1, in Gaussian basis sets with density fitting. Elements beyond Kr have scalar-relativistic core potentials, and lighter ones no relativity.", "search": "The learned potential OrbMol-v2 searched each molecule's shapes, conformers and spins. It sought the path from random guesses with the bonds half made, and by drawing the free molecules together, and followed each saddle down on both sides. Isomers of one complex are taken to interconvert freely.", "structures": "The lowest few forms of each molecule and the lowest path's saddles were relaxed in ωB97X-D3(BJ), in def2-TZVP with def2-SVP on C and H. So were that path's intermediates, and the reactants' complex and the deepest one where the potential binds them by over 34 kJ/mol, in one whole spin. That functional also gave the harmonic vibrations (by finite differences), the dipoles, the Mayer bond orders and the Hirshfeld charges, whose free atoms are spherical, spin-restricted Hartree–Fock ones.", "energies": "Single points on those structures in def2-TZVPD, with no counterpoise correction. ωB97M-V is the main method, and each molecule has the spin that is lowest in it. Open shells are unrestricted, and so is a singlet saddle, pair's complex or molecule with a partly filled d shell, where ωB97X-D3(BJ) finds that lower. Those states were tested for stability only in that functional, from which the others start. The d⁰ molecules of Cr, Ru and Os were tested too, unless a doubt says otherwise, but are taken as open shells only where all four functionals prefer that by 8 kJ/mol or more, since exact exchange favours it. Other singlet molecules are restricted and untested. r²SCAN has no exact exchange, and usually puts barriers too low. Spin–orbit coupling is left out, but for the levels of free O, OH and halogen atoms, which are from separate first-order PBE0 runs in our DFT code.", "thermal_terms": "Ideal gases at 1 bar, of rigid rotors with unscaled harmonic vibrations, each in one conformer. The entropy of modes under about 100 cm⁻¹ is damped by Grimme's formula. All the methods share these terms.", "rates": "Transition-state theory from the free reactants over each saddle, with Eckart's tunnelling. That is in series with their meeting, as hard spheres 5 Å across, and with the products' parting, by detailed balance with such a meeting (or for a single product, with its falling apart at kT/h). They're forward rates, in the limit of high pressure, with any complex in a steady state. An error of 10 kJ/mol changes one eightfold at 300 °C. The shared entropies' error can be tenfold too, and isn't in the spread."}, "known_errors": ["Against measurements on small molecules, ωB97M-V missed three of our five marks. Its reaction enthalpies are off by 7 kJ/mol on average (8%) in 27 cases with no transition metal, which passed, and by 20 (24%) in 14 with one, which missed. Its 16 rates of abstraction are off threefold on average, which passed. Its 12 other rates are off twentyfold, and their changes between like cases by 106%, which missed. The worst are its only two of transition metals: Ti(NMe2)4 with NH3 is ten million times too slow, for no known reason, and Fe(CO)4 with H2, which changes spin, 20,000 times too fast. Its 20 activation energies are off by 7 kJ/mol (42%), which missed. In that order CCSD(T), which lacks that Ti case, is off by 6%, 16%, elevenfold, eightfold and 21%. Four more cases have no calculated rate. Nearly all the rates are of silanes and germanes, and none is of Mo, W, Ru, Rh or Ir, nor of an exchange between centres, a silylation, an addition to an oxo or a transfer of O.", "In 47 random cases with a rate, most of them small, a separate search from other random starts gave one over ten times higher in 1 (2%), by 300,000 times, and over ten times lower in 2.", "DFT refines only the potential's lowest saddle for a stage, unless that fails. "], "molecules": {"Ru(dmbd)(CO)3": {"spin": "singlet", "reacting_bonds": ["C–H 1.10 Å, order 0.96"], "charges_e": ["Ru +0.29", "C -0.11"], "dipole_D": 2.75, "symmetry_number": 1}, "Br": {"spin": "doublet", "dipole_D": 0.0, "symmetry_number": 1}, "Ru(CH3C(CH2)C(CH2)CH2)(CO)3": {"spin": "doublet", "charges_e": ["Ru +0.29"], "dipole_D": 2.31, "symmetry_number": 1}, "HBr": {"spin": "singlet", "reacting_bonds": ["Br–H 1.42 Å, order 0.99"], "charges_e": ["Br -0.10"], "dipole_D": 0.95, "symmetry_number": 1}}, "reaction_enthalpy_at_298_K_kJ_mol": {"ωB97M-V": 32.4, "PW6B95-D3(BJ)": 20.8, "PBE0-D3(BJ)": 18.1, "r²SCAN-D4": 2.5, "range": "29.9 kJ/mol, 162% of their mean size", "signs": "agree"}, "of_which_zero_point_kJ_mol": -20.2, "reaction_entropy_at_298_K_J_mol_K": 30.5, "ωB97M-V_reaction_free_energy_at_1_bar_kJ_mol": {"100 °C": 20.9, "200 °C": 17.5, "300 °C": 14.0, "400 °C": 10.4}, "paths": [{"whole_spin": "doublet", "tries": 208, "path": "The lowest found. A lower one may exist.", "stages": [{"saddle_between": "the reactants' complex and the products' complex, by descents on the potential, whose saddle is like this one", "imaginary_mode_cm-1": "604i", "enthalpy_over_the_free_reactants_at_298_K_kJ_mol": {"ωB97M-V": 26.8, "PW6B95-D3(BJ)": 7.8, "PBE0-D3(BJ)": -1.2, "r²SCAN-D4": -16.6, "range": "43.4 kJ/mol, 331% of their mean size", "signs": "differ"}, "of_which_zero_point_kJ_mol": -19.3, "entropy_at_298_K_J_mol_K": -124.0, "parting": ["C–H 1.49 Å, order 0.37"], "forming": ["Br–H 1.58 Å, order 0.66"], "charge_on_the_first_reactants_atoms_e": 0.19, "spin_on_them": 0.73, "structure_Å": "Ru 0.00 0.00 0.00; C -1.10 1.59 1.06; H -0.45 1.93 1.87; H -1.59 2.39 0.50; C -1.83 0.36 1.19; C -3.23 0.22 0.66; H -3.40 -0.75 0.17; H -3.94 0.31 1.50; H -3.46 1.02 -0.05; C -1.11 -0.76 1.74; C 0.30 -0.50 2.05; H 0.89 -1.38 2.33; H 0.52 0.37 2.69; C -1.72 -2.07 1.87; H -2.80 -2.12 2.08; H -1.89 -2.67 0.52; H -1.12 -2.86 2.33; C -0.89 0.27 -1.71; O -1.43 0.43 -2.70; C 0.86 -1.62 -0.58; O 1.41 -2.57 -0.88; C 1.51 1.14 -0.25; O 2.40 1.85 -0.33; Br -2.22 -3.34 -0.87"}], "lowest_complexes_found": [{"what": "the reactants' complex", "enthalpy_over_the_free_reactants_at_298_K_kJ_mol": {"ωB97M-V": -83.7, "PW6B95-D3(BJ)": -88.8, "PBE0-D3(BJ)": -86.4, "r²SCAN-D4": -96.9, "range": "13.2 kJ/mol, 15% of their mean size", "signs": "agree"}, "entropy_at_298_K_J_mol_K": -101.0, "parting": ["C–H 1.10 Å, order 0.94"], "forming": ["Br–H 2.70 Å, order 0.02"], "other_bonds_between_the_two": ["Ru–Br 2.53 Å, order 0.81"], "charge_on_the_first_reactants_atoms_e": 0.32, "spin_on_them": 0.96}]}], "rates": {"°C": [100, 200, 300, 400], "log10_rate_constant_cm3_per_molecule_and_s": {"ωB97M-V": [-16.7, -15.8, -15.1, -14.6], "PW6B95-D3(BJ)": [-14.0, -13.7, -13.4, -13.2], "PBE0-D3(BJ)": [-12.8, -12.7, -12.6, -12.5], "r²SCAN-D4": [-10.7, -11.0, -11.2, -11.3], "range": [6.0, 4.8, 3.9, 3.3]}, "ωB97M-V_log10_chance_per_collision": [-7.1, -6.3, -5.7, -5.2], "ωB97M-V_limited_at_300_°C_by": "a saddle", "ωB97M-V_tunnelling_factor_at_the_highest_saddle": [1.0, 1.0, 1.0, 1.0]}, "run_times": ["search over shapes, conformers and spins, with the learned potential OrbMol-v2, 3 runs (2 to 23 atoms): 14 to 163 s each on 4 vCPUs (AMD EPYC).", "ωB97X-D3(BJ) relaxations and vibrations, and single points in four functionals, in PySCF, 2 runs (22 to 23 atoms): 2,639 to 2,676 s each on 16 vCPUs (AMD EPYC, Intel Xeon).", "ωB97X-D3(BJ) relaxations and vibrations, and single points in four functionals, in PySCF, 2 runs (1 to 2 atoms): 7 to 10 s each on 4 vCPUs (AMD EPYC).", "search for a reaction's path, with the learned potential OrbMol-v2, 2 runs (24 atoms): 594 to 1,023 s each on 16 vCPUs (AMD EPYC, Intel Xeon).", "ωB97X-D3(BJ) saddle search and vibrations, and single points in four functionals, in PySCF (24 atoms): 5,426 s on 16 vCPUs (AMD EPYC).", "ωB97X-D3(BJ) relaxation of a complex, its vibrations, and single points in four functionals, in PySCF (24 atoms): 5,640 s on 16 vCPUs (AMD EPYC)."]}